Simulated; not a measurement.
{"series": "OH replaced by Cl, on a rearranged form of hydroxylated tetragonal SrTiO₃(001), SrO-ended, with OH that bridge two Sr and lattice OH", "what_changes": "the coverage", "about": "These values are gathered from the members' own records, and the series may have further members that aren't given here. A pair of members is compared in the methods that have both. The methods disagree on it if two put it in opposite orders, each by more than any stated margin, and it's otherwise too close to tell if one is within that margin. Signs are counted likewise. A percentage is null where the mean size is within the margin. Agreement between methods doesn't show that they're right.", "quantities": [{"quantity": "the mean energy of OH(surface) + HCl(g) → Cl(surface) + H₂O(g), in eV", "methods_and_checks": ["r²SCAN+rVV10, on the lowest structures that a search on learned potentials and DFT's relaxations found. A mean or a change counts from the starting surface. RPBE, rev-vdW-DF2 and HSE06 are single points on the r²SCAN+rVV10 structures and lattice, and of those only rev-vdW-DF2 has dispersion. The cell keeps the untreated lattice, so a modified layer can be strained. Energies have no zero-point, thermal or spin–orbit terms, and none is a barrier. These values haven't been checked against measurements. The starting surface is a rearranged form, which a search with nothing added found below the surface as it was first made."], "members": [{"member": "0.8 per nm², or 1/4 for each (1×1) cell of the unreconstructed face (a tetragonal cell, with twice the cubic one's area)", "note": "The added atoms lie on the surface, and break none of its back bonds.", "r²SCAN+rVV10": -1.13, "RPBE": -1.05, "rev-vdW-DF2": -1.02, "HSE06": -1.14}, {"member": "1.7 per nm², or 1/2 for each (1×1) cell of the unreconstructed face (a tetragonal cell, with twice the cubic one's area)", "note": "The added atoms lie on the surface, and break none of its back bonds.", "r²SCAN+rVV10": -1.08, "RPBE": -1.01, "rev-vdW-DF2": -0.98, "HSE06": -1.1}, {"member": "3.3 per nm², or 1 for each (1×1) cell of the unreconstructed face (a tetragonal cell, with twice the cubic one's area)", "note": "The added atoms lie on the surface, and break none of its back bonds.", "r²SCAN+rVV10": -0.97, "RPBE": -0.9, "rev-vdW-DF2": -0.88, "HSE06": -0.98}, {"member": "5.0 per nm², or 3/2 for each (1×1) cell of the unreconstructed face (a tetragonal cell, with twice the cubic one's area)", "note": "Back bonds broken in the cell, besides those of the atoms that were exchanged: 5 (1 of them to the starting surface's bridging OH, NHₓ or F). Added atoms that lie beneath a neighbour: 1. Atoms other than H, N, O, S and halogens that lie over 1.2 Å from the starting places that they best match: 1 Sr (up to 2.2 Å; 1 lifted by over 1.5 Å, and at most 1.9). New bonds among the surface's own atoms: 2 Sr–O. These changes count from the rearranged start. Of the back bonds of the surface as it was first made it breaks fewer (4), so some may only undo that rearrangement. New bonds to the starting surface's terminal groups aren't counted, though those can take part. Formed, and still on the surface: 1 H₂O (1 bonded to an atom of the surface).", "r²SCAN+rVV10": -0.78, "RPBE": -0.85, "rev-vdW-DF2": -0.73, "HSE06": -0.82}, {"member": "6.6 per nm², or 2 for each (1×1) cell of the unreconstructed face (a tetragonal cell, with twice the cubic one's area)", "note": "Back bonds broken in the cell, besides those of the atoms that were exchanged: 7. Added atoms that lie beneath a neighbour: 1. Atoms other than H, N, O, S and halogens that lie over 1.2 Å from the starting places that they best match: 2 Sr (up to 2.6 Å; 1 lifted by over 1.5 Å, and at most 2.2). New bonds among the surface's own atoms: 1 Sr–O. These changes count from the rearranged start. Of the back bonds of the surface as it was first made it breaks fewer (5), so some may only undo that rearrangement. New bonds to the starting surface's terminal groups aren't counted, though those can take part.", "r²SCAN+rVV10": -0.7, "RPBE": -0.78, "rev-vdW-DF2": -0.66, "HSE06": -0.74}], "agreement": {"margin": 0.03, "all methods": {"on_each_member's_sign": {"agree": 5, "disagree": 0}, "on_each_pair's_order": {"agree": 10, "disagree": 0}}, "RPBE against r²SCAN+rVV10": {"on_each_member's_sign": {"agree": 5, "disagree": 0}, "on_each_pair's_order": {"agree": 10, "disagree": 0}, "mean_difference": 0.014, "mean_absolute_difference_as_percent_of_the_mean_size": 7.9, "mean_absolute_difference_in_changes_between_members_as_percent_of_their_mean_size": 39.7}, "rev-vdW-DF2 against r²SCAN+rVV10": {"on_each_member's_sign": {"agree": 5, "disagree": 0}, "on_each_pair's_order": {"agree": 10, "disagree": 0}, "mean_difference": 0.078, "mean_absolute_difference_as_percent_of_the_mean_size": 8.4, "mean_absolute_difference_in_changes_between_members_as_percent_of_their_mean_size": 16.4}, "HSE06 against r²SCAN+rVV10": {"on_each_member's_sign": {"agree": 5, "disagree": 0}, "on_each_pair's_order": {"agree": 10, "disagree": 0}, "mean_difference": -0.024, "mean_absolute_difference_as_percent_of_the_mean_size": 2.6, "mean_absolute_difference_in_changes_between_members_as_percent_of_their_mean_size": 7.8}}}, {"quantity": "the rise of the vacuum level over the slab's inside, in eV", "methods_and_checks": [{"for": ["0.8 per nm², or 1/4 for each (1×1) cell of the unreconstructed face (a tetragonal cell, with twice the cubic one's area)", "1.7 per nm², or 1/2 for each (1×1) cell of the unreconstructed face (a tetragonal cell, with twice the cubic one's area)", "3.3 per nm², or 1 for each (1×1) cell of the unreconstructed face (a tetragonal cell, with twice the cubic one's area)"], "about": "r²SCAN+rVV10, on the lowest structures that a search on learned potentials and DFT's relaxations found. A mean or a change counts from the starting surface. RPBE, rev-vdW-DF2 and HSE06 are single points on the r²SCAN+rVV10 structures and lattice, and of those only rev-vdW-DF2 has dispersion. The cell keeps the untreated lattice, so a modified layer can be strained. Energies have no zero-point, thermal or spin–orbit terms, and none is a barrier. These values haven't been checked against measurements. The starting surface is a rearranged form, which a search with nothing added found below the surface as it was first made."}, {"for": ["5.0 per nm², or 3/2 for each (1×1) cell of the unreconstructed face (a tetragonal cell, with twice the cubic one's area)", "6.6 per nm², or 2 for each (1×1) cell of the unreconstructed face (a tetragonal cell, with twice the cubic one's area)"], "about": "r²SCAN+rVV10, on the lowest structures that a search on learned potentials and DFT's relaxations found. A mean or a change counts from the starting surface. RPBE, rev-vdW-DF2 and HSE06 are single points on the r²SCAN+rVV10 structures and lattice, and of those only rev-vdW-DF2 has dispersion. The cell keeps the untreated lattice, so a modified layer can be strained. Energies have no zero-point, thermal or spin–orbit terms, and none is a barrier. These values haven't been checked against measurements. The starting surface is a rearranged form, which a search with nothing added found below the surface as it was first made. A rebuilt layer's shift of levels depends on the structure that its search ended in, which all the methods share. In 76 such layers a second search moved it by a mean 22% (0.24 eV) in r²SCAN+rVV10, and by up to 2 eV, with a change of sign. It moved 78 plain overlayers' shifts by a mean 4%, and seven of those by 0.05 to 0.5 eV."}], "members": [{"member": "0.8 per nm², or 1/4 for each (1×1) cell of the unreconstructed face (a tetragonal cell, with twice the cubic one's area)", "r²SCAN+rVV10": 0.72, "RPBE": 0.71, "rev-vdW-DF2": 0.7, "HSE06": 0.73}, {"member": "1.7 per nm², or 1/2 for each (1×1) cell of the unreconstructed face (a tetragonal cell, with twice the cubic one's area)", "r²SCAN+rVV10": 1.41, "RPBE": 1.37, "rev-vdW-DF2": 1.36, "HSE06": 1.43}, {"member": "3.3 per nm², or 1 for each (1×1) cell of the unreconstructed face (a tetragonal cell, with twice the cubic one's area)", "r²SCAN+rVV10": 2.63, "RPBE": 2.56, "rev-vdW-DF2": 2.54, "HSE06": 2.67}, {"member": "5.0 per nm², or 3/2 for each (1×1) cell of the unreconstructed face (a tetragonal cell, with twice the cubic one's area)", "r²SCAN+rVV10": 1.75, "RPBE": 1.7, "rev-vdW-DF2": 1.69, "HSE06": 1.77}, {"member": "6.6 per nm², or 2 for each (1×1) cell of the unreconstructed face (a tetragonal cell, with twice the cubic one's area)", "r²SCAN+rVV10": 2.55, "RPBE": 2.47, "rev-vdW-DF2": 2.46, "HSE06": 2.57}], "agreement": {"margin": 0.03, "all methods": {"on_each_member's_sign": {"agree": 5, "disagree": 0}, "on_each_pair's_order": {"agree": 10, "disagree": 0}}, "RPBE against r²SCAN+rVV10": {"on_each_member's_sign": {"agree": 5, "disagree": 0}, "on_each_pair's_order": {"agree": 10, "disagree": 0}, "mean_difference": -0.05, "mean_absolute_difference_as_percent_of_the_mean_size": 2.8, "mean_absolute_difference_in_changes_between_members_as_percent_of_their_mean_size": 3.4}, "rev-vdW-DF2 against r²SCAN+rVV10": {"on_each_member's_sign": {"agree": 5, "disagree": 0}, "on_each_pair's_order": {"agree": 10, "disagree": 0}, "mean_difference": -0.062, "mean_absolute_difference_as_percent_of_the_mean_size": 3.4, "mean_absolute_difference_in_changes_between_members_as_percent_of_their_mean_size": 3.6}, "HSE06 against r²SCAN+rVV10": {"on_each_member's_sign": {"agree": 5, "disagree": 0}, "on_each_pair's_order": {"agree": 10, "disagree": 0}, "mean_difference": 0.022, "mean_absolute_difference_as_percent_of_the_mean_size": 1.2, "mean_absolute_difference_in_changes_between_members_as_percent_of_their_mean_size": 1.2}}}, {"quantity": "the energy to take off SrCl₂(g), in eV", "methods_and_checks": ["r²SCAN+rVV10. Each value is one local removal from the lowest structure that a search found, with ligands from within 5 Å. What stays behind was only relaxed, so a value is an upper bound, and can jump by several eV between members with the atom that was within reach and how well its hole heals. All the methods share those structures, so their agreement doesn't make such a jump a trend in etching. None has been checked against a measurement. RPBE, rev-vdW-DF2 and HSE06 are single points on the r²SCAN+rVV10 structures and lattice, and of those only rev-vdW-DF2 has dispersion. The cell keeps the untreated lattice, so a modified layer can be strained. Energies have no zero-point, thermal or spin–orbit terms, and none is a barrier."], "members": [{"member": "1.7 per nm², or 1/2 for each (1×1) cell of the unreconstructed face (a tetragonal cell, with twice the cubic one's area)", "note": "Bonds cut: 6 Sr–O and 4 Sr–Cl. It had none of its 2 ligands, and took 2 from other atoms.", "r²SCAN+rVV10": 4.81, "RPBE": 3.07, "rev-vdW-DF2": 4.43, "HSE06": 3.96}, {"member": "3.3 per nm², or 1 for each (1×1) cell of the unreconstructed face (a tetragonal cell, with twice the cubic one's area)", "note": "Bonds cut: 5 Sr–O and 3 Sr–Cl. It had 1 of its 2 ligands, and took 1 from other atoms.", "r²SCAN+rVV10": 4.41, "RPBE": 2.54, "rev-vdW-DF2": 4.05, "HSE06": 3.52}, {"member": "5.0 per nm², or 3/2 for each (1×1) cell of the unreconstructed face (a tetragonal cell, with twice the cubic one's area)", "note": "Bonds cut: 4 Sr–Cl and 1 Sr–O. It had 2 of its 2 ligands already.", "r²SCAN+rVV10": 3.95, "RPBE": 2.57, "rev-vdW-DF2": 3.67, "HSE06": 3.18}, {"member": "6.6 per nm², or 2 for each (1×1) cell of the unreconstructed face (a tetragonal cell, with twice the cubic one's area)", "note": "Bonds cut: 2 Sr–O and 4 Sr–Cl. It had 2 of its 2 ligands already.", "r²SCAN+rVV10": 3.81, "RPBE": 2.47, "rev-vdW-DF2": 3.57, "HSE06": 3.07}], "agreement": {"margin": 0.03, "all methods": {"on_each_member's_sign": {"agree": 4, "disagree": 0}, "on_each_pair's_order": {"agree": 5, "disagree": 0, "too_close_to_tell": 1}}, "RPBE against r²SCAN+rVV10": {"on_each_member's_sign": {"agree": 4, "disagree": 0}, "on_each_pair's_order": {"agree": 5, "disagree": 0, "too_close_to_tell": 1}, "mean_difference": -1.58, "mean_absolute_difference_as_percent_of_the_mean_size": 37.3, "mean_absolute_difference_in_changes_between_members_as_percent_of_their_mean_size": 56.4}, "rev-vdW-DF2 against r²SCAN+rVV10": {"on_each_member's_sign": {"agree": 4, "disagree": 0}, "on_each_pair's_order": {"agree": 6, "disagree": 0}, "mean_difference": -0.315, "mean_absolute_difference_as_percent_of_the_mean_size": 7.4, "mean_absolute_difference_in_changes_between_members_as_percent_of_their_mean_size": 14.5}, "HSE06 against r²SCAN+rVV10": {"on_each_member's_sign": {"agree": 4, "disagree": 0}, "on_each_pair's_order": {"agree": 6, "disagree": 0}, "mean_difference": -0.812, "mean_absolute_difference_as_percent_of_the_mean_size": 19.1, "mean_absolute_difference_in_changes_between_members_as_percent_of_their_mean_size": 15.3}}}]}